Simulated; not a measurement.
{"film": "amorphous In–Si oxide (In:Si = 14:1)", "defect": "an oxygen vacancy", "series": "Oxygen vacancies in amorphous In–Si oxide (In:Si = 14:1), from site to site", "method": "Plane-wave PAW DFT in our DFT code, at the one k-point (¼, ¼, ¼) and at the film's own fixed lattice. r²SCAN found the structures, with the middle of a smooth cutoff at 330 eV in the searches and then at 540 eV. HSE06, DD-PBE0 and HISS are single points at those structures, at 510 eV. DD-PBE0 has 1/ε∞ = 0.252 of exact exchange, by the film's calculated ε∞, and HISS is a double range-separated hybrid. An even number of electrons was relaxed without spin, and then tested for a lower magnetic state in r²SCAN, but in the hybrids only at saddles with a narrow gap. \"HSE06, relaxed\" is no single point, but has each structure converged again in HSE06. At each charge DFT relaxed starting structures about the site, and for a full shell that stayed there a learned potential proposed more. The lowest form at the site was taken, which needn't be the lowest in the cell. Where hops were searched, it then settled, step by step, into any lower minimum that it reaches with its electrons kept, either over less than 0.2 eV or, if that minimum is no hop away, by a way no higher than its lowest hop. Values are for the settled form unless they say otherwise. A vacancy lies at that O site of the perfect film which is left over when all O are matched to those by the least movement, so it can move while trapped electrons stay on some of the same metals. An ionised one often settles at another site, and its main level then includes that move. Annealing, which wasn't done, would let an ionised one find lower sites and the glass close up further about it, and so raise its levels. Where no other start held two electrons, some moved metals or an O by 1 to 3 Å to make room for them, and how fast such a form arises is unknown. A hop moves an O or H by over 1.5 Å to another site, or changes what an H is bonded to. It keeps any trapped electrons at every minimum and saddle on its way, and in r²SCAN has a barrier back of at least 0.15 eV. Its barrier is r²SCAN's highest saddle over the start, with no zero-point energy or correction for images. Where it has several, those within 0.1 eV of that one were tested too, and some lower ones, as where its prefactor is large. Its rate adds the waiting time over any of them that lengthens the wait by a quarter or more in some method. An untested one may still be the slowest. A rate is along that one way, and counts no time in any minimum but the start. A hop's end may fall further. A single hop may be undone, so these aren't the activation energies of diffusion. Climbing-image nudged elastic bands (NEBs) ran towards the likeliest neighbouring minima. A saddle was sought at each hump, and any that converged was relaxed down both sides, until saddles, or NEBs with no hump, joined the two ends, or a few rounds had run. The lowest hops found are given, with each sort of end in turn. Rates are from harmonic transition-state theory with quantum modes and no thermal expansion, times Skodje and Truhlar's tunnelling factor for a parabolic barrier. A prefactor is one saddle's rate divided by exp(−barrier/kT), so it includes the zero-point energy, which the barrier leaves out. Every method's rate has r²SCAN's prefactor, in which any other mode within 15 cm⁻¹ of zero counts as 15. The modes are the whole cell's, at the lower cutoff. Structures and charges are r²SCAN's. A metal counts as bonded to O and to H within 2.65 and 2.45 Å for In and 2.15 and 1.95 Å for Si. A bond to O is broken or made if it passes that by 0.15 Å on both sides. Coordinates are in Å from the O, the vacant site, the H or the middle of two H.", "film's_making": "The film is modelled by 6 cubic and periodic cells of 152 atoms, with no surface and no hydrogen of their own. They're fully oxidised (In at +3, Si at +4), so no cation dopes them, and they have no carriers. A learned potential cooled each from a melt, at 30 K/ps from 1,900 to 700 K, at no pressure. Its cations began mixed at random, and cells so small can't show whether they would separate. 1 more of this film's cells was dropped for beginning to crystallise. r²SCAN relaxed the cells to zero pressure, though a cube keeps a shear stress, mostly of 1 to 2 GPa, and aged them: it put a vacancy (neutral, and +2) or a proton at each O, or a hydride beside each metal atom, relaxed, undid that and relaxed again, and kept forms that were over 0.04 eV lower with no O–O or metal–metal bond. A wider search can still find lower ones. A sputtered or ALD film isn't made so, and its structure may differ.", "known_errors": "A random sample of defects was repeated, across some tens of amorphous oxides of In or Sn with various other cations. At the same structures, 55 r²SCAN barriers differed in VASP by 0.04 eV (root mean square; 5% of their mean). Against the RPA at the same structures, 227 barriers differed by 14% of their mean in r²SCAN, 8% in HSE06, 7% in DD-PBE0 and 18% in HISS (root mean squares). On average r²SCAN's were 7% lower, and HISS's 7% higher. The following tests are of the same methods in amorphous In–Ga–Zn oxides, and not in this film. At 34 sites r²SCAN's search was repeated with twice the effort and another seed. Of their 50 lowest barriers, 37 stayed within 0.05 eV. The rest moved by a median of 24%, and three several-fold, mostly as the defect began in another form. At the full cutoff and with opposite finite differences, 12 hops' r²SCAN prefactors moved by 0.08 of a decade (root mean square; 20%), but the harmonic approximation itself wasn't tested. Converged again in cells eight times as large, in r²SCAN at the lower cutoff, 61 barriers moved by 0.10 eV (root mean square; 12% of their mean), and most where the defect rearranges the film widely. Nine more had saddles whose filled level lay over r²SCAN's conduction edge or within 0.3 eV of it, and at least four of those ionised. Even with their electrons kept at the defect, the nine fell by 25% on average (17% in HSE06 at those structures), and two by over 75%. ", "lab_check": "Nothing that this method gives for defects in this film has been checked against measurements. Against six measured amorphous oxides with Sn or Mg, HSE06's gaps were on average 31% too narrow, and HISS's and DD-PBE0's 12 and 15% off (root mean squares). What follows is of the same method in oxides of In, Ga and Zn alone. We found no measured barrier or rate that is known to be this defect's, so these values are unchecked. Models of films' anneals and transistors' drift that were built on like calculations have missed their tests against measurements.", "cell": {"atoms": "In56 Si4 O92", "side_Å": 12.6, "film's_density_g/cm³": 6.66}, "site": "cell 2, site 145 (In4), an O that was chosen at random, apart from its cell's others", "charges": [{"charge": "+2", "start": {"vacant_O_site_in_the_perfect_film": {"its_metals_(and_how_many_O_each_has)": "In at 2.12 Å (5 O), In at 2.18 Å (6 O), In at 2.18 Å (6 O), In at 2.54 Å (5 O)", "Bader_charge_e": -1.29, "electron's_potential_energy_over_the_mean_at_O_eV": -0.23}}, "search": "13 relaxations at neighbouring places, 24 NEBs and 35 saddles", "hops": [{"hop": "the vacancy moves", "saddles_on_the_way": 1, "film's_change": {"furthest_move": "O by 1.71 Å", "move_over_0.5_Å": "3 O", "bonds_broken": "1 In–O", "bonds_made": "3 In–O"}, "saddle": {"its_unstable_mode_moves_most": "O", "moving_O's_metals": "In at 2.09 Å (6 O), In at 2.09 Å (5 O), In at 2.28 Å (5 O)", "atoms_within_3.5_Å_of_the_moving_O_xyz": "O 0.00 0.00 0.00; In 1.92 -0.13 -0.82; In -1.74 -0.51 1.04; In -1.07 0.97 -1.76; In 0.79 1.60 1.98; O -1.48 1.58 1.56; O 0.90 1.42 -2.13; O -2.68 0.03 -0.84; O 2.58 1.48 0.44; O -0.68 -1.63 2.48; O 1.57 -1.89 -1.95; In -0.22 -2.81 -1.83", "imaginary_wavenumber_cm⁻¹": 113}, "end": {"metals_about_the_emptied_site": "In3"}, "end_over_the_start_eV": {"r²SCAN": -0.22, "HSE06": -0.16, "DD-PBE0": -0.15, "HISS": -0.02, "HSE06, relaxed": -0.18}, "barrier_eV": {"r²SCAN": 0.29, "HSE06": 0.3, "DD-PBE0": 0.31, "HISS": 0.37, "HSE06, relaxed": 0.3}, "barrier's_range_across_methods": {"eV": 0.07, "percent_of_their_mean": 23}, "zero-point_change_eV": 0.0, "rates": {"100 °C": {"prefactor_THz": 1.3, "log10_of_the_rate_per_second": {"r²SCAN": 8.1, "HSE06": 8.0, "DD-PBE0": 8.0, "HISS": 7.2, "HSE06, relaxed": 8.0}, "range_in_decades": 1.0}, "250 °C": {"prefactor_THz": 1.3, "log10_of_the_rate_per_second": {"r²SCAN": 9.3, "HSE06": 9.2, "DD-PBE0": 9.2, "HISS": 8.6, "HSE06, relaxed": 9.2}, "range_in_decades": 0.7}, "400 °C": {"prefactor_THz": 1.3, "log10_of_the_rate_per_second": {"r²SCAN": 9.9, "HSE06": 9.9, "DD-PBE0": 9.8, "HISS": 9.4, "HSE06, relaxed": 9.8}, "range_in_decades": 0.5}}}, {"hop": "the vacancy moves", "saddles_on_the_way": 1, "film's_change": {"furthest_move": "O by 1.62 Å", "move_over_0.5_Å": "1 O", "bonds_broken": "1 In–O", "bonds_made": "1 In–O"}, "saddle": {"its_unstable_mode_moves_most": "O", "moving_O's_metals": "In at 2.02 Å (5 O), In at 2.03 Å (6 O)", "atoms_within_3.5_Å_of_the_moving_O_xyz": "O 0.00 0.00 0.00; In 0.71 1.81 0.56; In -0.43 -1.54 -1.24; O -2.42 -0.50 -1.08; In -1.89 1.62 -1.24; O 2.66 0.76 0.81; O 1.93 -1.64 -1.45; O -2.45 0.57 1.67; In 2.74 -1.27 0.38; O -1.14 2.89 0.31; O 0.45 -0.55 -3.12; O 0.66 1.79 2.70; Si 2.03 -0.52 -2.63; O 2.44 0.95 -2.17; In -1.10 0.78 3.19", "imaginary_wavenumber_cm⁻¹": 161}, "end": {"metals_about_the_emptied_site": "In3"}, "end_over_the_start_eV": {"r²SCAN": -0.13, "HSE06": -0.03, "DD-PBE0": -0.03, "HISS": 0.11, "HSE06, relaxed": -0.05}, "barrier_eV": {"r²SCAN": 0.37, "HSE06": 0.4, "DD-PBE0": 0.41, "HISS": 0.46, "HSE06, relaxed": 0.41}, "barrier's_range_across_methods": {"eV": 0.09, "percent_of_their_mean": 21}, "zero-point_change_eV": -0.02, "rates": {"100 °C": {"prefactor_THz": 9.3, "log10_of_the_rate_per_second": {"r²SCAN": 7.9, "HSE06": 7.5, "DD-PBE0": 7.5, "HISS": 6.7, "HSE06, relaxed": 7.5}, "range_in_decades": 1.2}, "250 °C": {"prefactor_THz": 9.0, "log10_of_the_rate_per_second": {"r²SCAN": 9.3, "HSE06": 9.1, "DD-PBE0": 9.0, "HISS": 8.5, "HSE06, relaxed": 9.0}, "range_in_decades": 0.8}, "400 °C": {"prefactor_THz": 8.8, "log10_of_the_rate_per_second": {"r²SCAN": 10.1, "HSE06": 9.9, "DD-PBE0": 9.9, "HISS": 9.5, "HSE06, relaxed": 9.9}, "range_in_decades": 0.6}}}, {"hop": "the vacancy moves", "saddles_on_the_way": 1, "film's_change": {"furthest_move": "O by 2.41 Å", "move_over_0.5_Å": "3 O", "bonds_broken": "4 In–O", "bonds_made": "5 In–O"}, "saddle": {"its_unstable_mode_moves_most": "O", "moving_O's_metals": "In at 1.97 Å (5 O), In at 2.00 Å (6 O)", "atoms_within_3.5_Å_of_the_moving_O_xyz": "O 0.00 0.00 0.00; In 1.10 -1.38 0.86; In 0.31 1.33 -1.46; O -0.66 0.08 -2.95; O -2.24 0.45 1.98; O -2.58 -1.47 -0.71; O -0.55 -2.74 1.28; O -1.72 2.18 -1.43; In -2.67 1.65 0.34; In -2.37 -1.57 1.46; O 2.62 1.12 -1.65; In -1.51 -1.81 -2.37; O 3.15 -0.59 1.00", "imaginary_wavenumber_cm⁻¹": 57}, "end": {"metals_about_the_emptied_site": "In4"}, "end_over_the_start_eV": {"r²SCAN": -0.05, "HSE06": 0.12, "DD-PBE0": 0.13, "HISS": 0.38, "HSE06, relaxed": 0.14}, "barrier_eV": {"r²SCAN": 0.62, "HSE06": 0.62, "DD-PBE0": 0.63, "HISS": 0.71}, "barrier's_range_across_methods": {"eV": 0.08, "percent_of_their_mean": 13}, "zero-point_change_eV": -0.02, "rates": {"100 °C": {"prefactor_THz": 7.4, "log10_of_the_rate_per_second": {"r²SCAN": 4.5, "HSE06": 4.4, "DD-PBE0": 4.4, "HISS": 3.3}, "range_in_decades": 1.1}, "250 °C": {"prefactor_THz": 7.1, "log10_of_the_rate_per_second": {"r²SCAN": 6.9, "HSE06": 6.8, "DD-PBE0": 6.8, "HISS": 6.0}, "range_in_decades": 0.8}, "400 °C": {"prefactor_THz": 6.9, "log10_of_the_rate_per_second": {"r²SCAN": 8.2, "HSE06": 8.2, "DD-PBE0": 8.1, "HISS": 7.6}, "range_in_decades": 0.6}}, "notes": ["At the saddle, relaxing in HSE06 led to another structure, with a move of 0.5 Å, so that has no value."]}]}, {"charge": "0", "start": {"vacant_O_site_in_the_perfect_film": {"its_metals_(and_how_many_O_each_has)": "In at 2.12 Å (5 O), In at 2.18 Å (6 O), In at 2.18 Å (6 O), In at 2.54 Å (5 O)", "Bader_charge_e": -1.29, "electron's_potential_energy_over_the_mean_at_O_eV": -0.23}, "trapped_electrons": {"of_the_highest_filled_level": "In with 3 O has 28% (and gains 0.88 e), In with 5 O has 6% (and gains 0.17 e)", "closest_of_those_metals": "In–In at 3.39 Å, against 3.82 in the perfect film"}}, "search": "14 relaxations at neighbouring places, 12 NEBs and 17 saddles", "ionising": "It can give electrons to the conduction band. In r²SCAN the lowest such way found has its top 0.27 eV over the start. That is only an upper bound, and has no rate, since the band lies well over its true edge at this k-point.", "hops": "None with a converged saddle and its electrons trapped all the way was found within about 3.5 eV, which doesn't show that there is none.", "notes": ["The search went on past any minimum in which its electrons stayed on the same two metals, or in the same lone pair of a Sn, Sb or Ge, and counted that as its own site."]}], "note_on_the_runs": "A run of rough relaxations has up to four, with the time of all and the steps of the longest.", "run_times": ["rough r²SCAN relaxations of a search, in our DFT code, 8 runs (151 atoms): 157 to 1,676 s each on 4 vCPUs (AMD EPYC, Intel Xeon).", "rough r²SCAN bands, with their saddles and descents, in our DFT code, 36 runs (151 atoms): 171 to 5,235 s each on 4 vCPUs (AMD EPYC, Intel Xeon).", "r²SCAN saddle search and single point, in our DFT code, 4 runs (151 atoms): 293 to 769 s each on 8 vCPUs (Intel Xeon).", "single points in HSE06, DD-PBE0, HISS, with the search for lower states, in our DFT code, 6 runs (151 atoms): 37 to 52 s each on one H100.", "HSE06 saddle search and single point, in our DFT code, 3 runs (151 atoms): 26 to 49 s each on one H100.", "r²SCAN relaxation and single point, in our DFT code, 3 runs (151 atoms): 235 to 621 s each on 8 vCPUs (Intel Xeon).", "HSE06 relaxation and single point, in our DFT code, 3 runs (151 atoms): 27 to 28 s each on one H100.", "the whole cell's rough r²SCAN force constants, by finite differences, in our DFT code, 4 runs (151 atoms): 131 to 172 s each on one H100."]}